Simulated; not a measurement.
{"property": "energy of slip along a plane", "host": "Ru", "host_structure": "fcc", "slip": "slip by 1/6[1 1 -2] on (1 1 1)", "series": ["The slip by 1/6[1 1 -2] on (1 1 1) in fcc crystals", "Slip in fcc Ru"], "definition": "It's the generalised stacking-fault energy: the excess over the perfect crystal, for each unit of area, as the crystal above a plane slips on that below. Its highest value is the unstable fault energy, and isn't a dislocation's Peierls barrier. On the straight path the atoms and the cell relax only along the normal. No atom relaxes along the vector, and the plane keeps its smallest cell, so a lower route may exist.", "method": "r²SCAN, with plane waves and PAW, in a leaning periodic cell of 10 atoms with no vacuum, and one slip plane in its 22 Å. The learned potential PET-MAD mapped 77 shifts, up to 0.5 Å to either side of the straight path. It found no route over 4% lower, and r²SCAN's top fell by under 2% when it was shaken and freed sideways. The plane waves faded out smoothly about a cutoff of 450 eV, with Gaussian smearing of 0.2 eV, and energies are taken to zero width. It was relaxed on 17×17×2 (generalised) k-points, and its energy is on 32×32×4 (generalised). The DFT code's search for lower electronic states ran on each final structure, and included magnetic ones. PBEsol, RPBE and LDA repeated the highest points and the end as single points on r²SCAN's structures, at 360, 360 and 360 eV. The structures were scaled by 0.996 for PBEsol, 1.012 for RPBE and 0.990 for LDA, which brings the pure host to that functional's own volume. There is no spin–orbit coupling, and no vibration or temperature. Neighbours are listed out to 3.27 Å, or to 1.22 times the nearest one's distance if that is more.", "known_errors": "The energy of slip hasn't been checked against measurements. Cells half as long again moved six curves' tops by 0.3% on average. A search on a wider grid, with about four times the points, found no lower unbroken path for any of 20 curves drawn at random.", "geometry_r2SCAN": {"vector_in_the_printed_cells_ang": [1.338, 0.773, 0.0], "its_length_ang": 1.546, "gap_between_the_atomic_planes_ang": 2.186}, "straight_path": {"highest_energy_mJ_per_m2": {"r2SCAN": 558, "PBEsol": 596, "RPBE": 509, "LDA": 619}, "agreement": "The methods agree on the sign. They span 110, or 19% of their mean size.", "its_share_of_the_vector": 0.47, "steepest_slope_r2SCAN_GPa": 12.05, "curve_r2SCAN": {"share_of_the_vector": [0.1, 0.2, 0.3, 0.4, 0.47, 0.5, 0.6, 0.7, 0.8, 0.9, 1.0], "energy_mJ_per_m2": [64.7, 224, 404, 530, 558, 551, 433, 170, -180, -486, -610], "restoring_stress_GPa": [7.94, 11.78, 10.45, 5.05, -0.32, -2.92, -12.3, -20.44, -22.41, -14.97, 0.0], "expansion_along_the_normal_ang": [0.01, 0.02, 0.03, 0.04, 0.04, 0.04, 0.01, -0.03, -0.06, -0.09, -0.1], "shortest_distance_across_the_plane_ang": ["Ru–Ru 2.65", "Ru–Ru 2.64", "Ru–Ru 2.65", "Ru–Ru 2.65", "Ru–Ru 2.65", "Ru–Ru 2.65", "Ru–Ru 2.63", "Ru–Ru 2.60", "Ru–Ru 2.58", "Ru–Ru 2.58", "Ru–Ru 2.61"]}, "at_the_highest_point_r2SCAN": {"on_the_coarser_mesh_mJ_per_m2": 516, "nearest_inequivalent_atoms": [{"element": "Ru", "height_ang": -5.49, "neighbours_ang": "9 Ru at 2.676, 3 Ru at 2.697", "bader_charge_e": -0.01}, {"element": "Ru", "height_ang": -3.28, "neighbours_ang": "3 Ru at 2.634, 6 Ru at 2.677, 3 Ru at 2.697", "bader_charge_e": 0.01}, {"element": "Ru", "height_ang": -1.15, "neighbours_ang": "3 Ru at 2.634, 2 Ru at 2.653, 6 Ru at 2.677, 1 Ru at 3.226", "bader_charge_e": -0.01}], "cell_ang": [[2.677, 0.0, 0.0], [1.338, 2.318, 0.0], [-0.709, 1.136, 21.897]], "atoms_ang": ["Ru 1.338 0.773 1.076", "Ru 2.677 1.545 3.256", "Ru 1.338 2.318 5.439", "Ru 1.338 0.773 7.649", "Ru 2.677 1.545 9.783", "Ru 1.967 2.681 12.074", "Ru 1.967 1.136 14.207", "Ru 0.629 1.909 16.418", "Ru 1.967 2.681 18.600", "Ru 1.967 1.136 20.780"]}}, "energy_at_the_straight_path's_end_mJ_per_m2": {"r2SCAN": -610, "PBEsol": -585, "RPBE": -534, "LDA": -601}, "perfect_crystal_r2SCAN": {"space_group": "Fm-3m (225)", "unstrained_cell_to_which_the_indices_refer": {"a_ang": 3.786, "b_ang": 3.786, "c_ang": 3.786, "alpha": 90.0, "beta": 90.0, "gamma": 90.0}, "bulk_modulus_at_fixed_shape_and_sites_GPa": 332, "atoms": [{"element": "Ru", "neighbours_ang": "12 Ru at 2.677", "bader_charge_e": 0.0}]}, "run_times": ["r²SCAN relaxation of the perfect crystal, in the DFT code (1 atoms): 14 s on 8 vCPUs (AMD EPYC).", "a search of paths of slip on the learned potential PET-MAD (6 atoms): 18 s on 16 vCPUs (AMD EPYC).", "r²SCAN single points of the perfect crystal, in the DFT code (10 atoms): 171 s on 8 vCPUs (AMD EPYC).", "r²SCAN relaxations and single points along a slip, in the DFT code, 3 runs (10 atoms): 177 to 1,534 s each on 16 vCPUs (AMD EPYC).", "PBEsol search for the perfect crystal's volume, in the DFT code (1 atoms): 8 s on 8 vCPUs (AMD EPYC).", "PBEsol single points on r²SCAN's structures, in the DFT code (10 atoms): 126 s on 16 vCPUs (AMD EPYC).", "RPBE search for the perfect crystal's volume, in the DFT code (1 atoms): 7 s on 8 vCPUs (AMD EPYC).", "RPBE single points on r²SCAN's structures, in the DFT code (10 atoms): 126 s on 16 vCPUs (AMD EPYC).", "LDA search for the perfect crystal's volume, in the DFT code (1 atoms): 4 s on 8 vCPUs (AMD EPYC).", "LDA single points on r²SCAN's structures, in the DFT code (10 atoms): 106 s on 16 vCPUs (AMD EPYC)."]}